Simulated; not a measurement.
{"series": "Ordered monolayers: R = biphenyl-4-yl; bare α-Al₂O₃(0001); 2.56 molecules per nm²", "what_changes": "the head", "about": "These values are gathered from the members' own records, and the series may have further members that aren't given here. A pair of members is compared in the methods that have both. The methods disagree on it if two put it in opposite orders, each by more than any stated margin, and it's otherwise too close to tell if one is within that margin. Signs are counted likewise. A percentage is null where the mean size is within the margin. Agreement between methods doesn't show that they're right.", "quantities": [{"quantity": "the energy of the equation, per molecule, in eV", "methods_and_checks": ["Plane-wave PAW DFT in VASP 6.6.1, at 0 K with no vibrations. rev-vdW-DF2 relaxed the structures, and r²SCAN+rVV10, optB88-vdW and BEEF-vdW are single points on those. These calculations missed our marks against measured monolayers, as their changes of work function are off by 69 to 87%, mostly too negative, and their energies are unchecked. A second, harder search of 55 random layers found a packing over 0.1 eV lower for 3 of them, by up to 0.3 eV (16%). It moved their changes of work function, which depend strongly on the packing, by about 0.14 eV (12%) on average, and by up to 1.6 eV."], "members": [{"member": "R–COOH → RCOO* + H*", "rev-vdW-DF2": -2.76, "r²SCAN+rVV10": -2.84, "optB88-vdW": -3.15, "BEEF-vdW": -2.53}, {"member": "R–PO(OH)₂ → RPO₃H* + H*", "note": "Protons moved as it relaxed. In each cell the molecules have given 2 to the face, where by the equation they give 1. The values are of the relaxed structure. One of the face's Al has moved by 2.0 Å under the layer, and the values include that change of the face.", "rev-vdW-DF2": -4.74, "r²SCAN+rVV10": -5.05, "optB88-vdW": -5.05, "BEEF-vdW": -4.37}, {"member": "R–SH → RS* + H*", "rev-vdW-DF2": -1.88, "r²SCAN+rVV10": -2.01, "optB88-vdW": -2.21, "BEEF-vdW": -1.32}], "agreement": {"margin": 0.1, "all methods": {"on_each_member's_sign": {"agree": 3, "disagree": 0}, "on_each_pair's_order": {"agree": 3, "disagree": 0}}, "r²SCAN+rVV10 against rev-vdW-DF2": {"on_each_member's_sign": {"agree": 3, "disagree": 0}, "on_each_pair's_order": {"agree": 3, "disagree": 0}, "mean_difference": -0.173, "mean_absolute_difference_as_percent_of_the_mean_size": 5.5, "mean_absolute_difference_in_changes_between_members_as_percent_of_their_mean_size": 8.0}, "optB88-vdW against rev-vdW-DF2": {"on_each_member's_sign": {"agree": 3, "disagree": 0}, "on_each_pair's_order": {"agree": 3, "disagree": 0}, "mean_difference": -0.343, "mean_absolute_difference_as_percent_of_the_mean_size": 11.0, "mean_absolute_difference_in_changes_between_members_as_percent_of_their_mean_size": 2.8}, "BEEF-vdW against rev-vdW-DF2": {"on_each_member's_sign": {"agree": 3, "disagree": 0}, "on_each_pair's_order": {"agree": 3, "disagree": 0}, "mean_difference": 0.387, "mean_absolute_difference_as_percent_of_the_mean_size": 12.4, "mean_absolute_difference_in_changes_between_members_as_percent_of_their_mean_size": 11.5}}}, {"quantity": "the change of work function, in eV", "methods_and_checks": ["Plane-wave PAW DFT in VASP 6.6.1, at 0 K with no vibrations. rev-vdW-DF2 relaxed the structures, and r²SCAN+rVV10, optB88-vdW and BEEF-vdW are single points on those. These calculations missed our marks against measured monolayers, as their changes of work function are off by 69 to 87%, mostly too negative, and their energies are unchecked. A second, harder search of 55 random layers found a packing over 0.1 eV lower for 3 of them, by up to 0.3 eV (16%). It moved their changes of work function, which depend strongly on the packing, by about 0.14 eV (12%) on average, and by up to 1.6 eV."], "members": [{"member": "R–COOH → RCOO* + H*", "rev-vdW-DF2": -1.43, "r²SCAN+rVV10": -1.43, "optB88-vdW": -1.44, "BEEF-vdW": -1.39}, {"member": "R–PO(OH)₂ → RPO₃H* + H*", "note": "Protons moved as it relaxed. In each cell the molecules have given 2 to the face, where by the equation they give 1. The values are of the relaxed structure. One of the face's Al has moved by 2.0 Å under the layer, and the values include that change of the face.", "rev-vdW-DF2": -0.65, "r²SCAN+rVV10": -0.58, "optB88-vdW": -0.65, "BEEF-vdW": -0.55}, {"member": "R–SH → RS* + H*", "rev-vdW-DF2": -0.56, "r²SCAN+rVV10": -0.53, "optB88-vdW": -0.57, "BEEF-vdW": -0.52}], "agreement": {"margin": 0.3, "all methods": {"on_each_member's_sign": {"agree": 3, "disagree": 0}, "on_each_pair's_order": {"agree": 2, "disagree": 0, "too_close_to_tell": 1}}, "r²SCAN+rVV10 against rev-vdW-DF2": {"on_each_member's_sign": {"agree": 3, "disagree": 0}, "on_each_pair's_order": {"agree": 2, "disagree": 0, "too_close_to_tell": 1}, "mean_difference": 0.0333, "mean_absolute_difference_as_percent_of_the_mean_size": 3.8, "mean_absolute_difference_in_changes_between_members_as_percent_of_their_mean_size": 8.0}, "optB88-vdW against rev-vdW-DF2": {"on_each_member's_sign": {"agree": 3, "disagree": 0}, "on_each_pair's_order": {"agree": 2, "disagree": 0, "too_close_to_tell": 1}, "mean_difference": -0.00667, "mean_absolute_difference_as_percent_of_the_mean_size": 0.8, "mean_absolute_difference_in_changes_between_members_as_percent_of_their_mean_size": 1.1}, "BEEF-vdW against rev-vdW-DF2": {"on_each_member's_sign": {"agree": 3, "disagree": 0}, "on_each_pair's_order": {"agree": 2, "disagree": 0, "too_close_to_tell": 1}, "mean_difference": 0.06, "mean_absolute_difference_as_percent_of_the_mean_size": 6.8, "mean_absolute_difference_in_changes_between_members_as_percent_of_their_mean_size": 6.9}}}]}